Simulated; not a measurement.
{"formula": "CsGdCl4", "space_group": "P-1", "property": "magnetic ordering temperature, exchange couplings and magnons", "method": {"name": "r²SCAN+rVV10 fit to collinear orders' energies, with a classical Monte Carlo", "program": "The DFT code and UppASD 6.0.2", "known_error": "Our tests had too few crystals with such spins to give its error."}, "notes": ["These values belong to the calculated collinear order, which may well not be the real one, and another order would have others.", "The couplings are from the energies of collinear orders, with the relaxed crystal held. 18 runs were made, in cells of up to 24 atoms. The k-meshes have 12 to 30 points.", "The magnons are from linear spin-wave theory without anisotropy.", "The Curie–Weiss temperature is much rougher than an ordering temperature, and can have the wrong sign where couplings compete.", "A coupling's neighbours are the number of such pairs that an atom of its first site has, on average.", "With the same couplings, quantum spins S would have mean-field and Curie–Weiss temperatures (S + 1)/S times as large as these classical ones.", "The model leaves out the spins' dipolar energy, which matters where they order at a few kelvin.", "The remaining notes are on the crystal's structure and ground state.", "The gap of a halide in r²SCAN+rVV10 is typically 25 to 35% too narrow, by our tests.", "r²SCAN+rVV10 can choose the wrong magnetic order, or give one to a crystal that really has none."], "caution": "The crystal's structure or ground state is in some doubt; see the notes after the results.", "values": {"neel_temperature_K": 0.53, "mean_field_temperature_K": 2.3, "curie_weiss_temperature_K": -0.42, "model_keeps_the_order": true, "magnon_bandwidth_meV": 0.21, "fastest_magnon_speed_km_per_s": 0.065, "slowest_magnon_speed_km_per_s": 0.01, "mean_spins_with_what_they_induce_μB": {"Gd": 7.0}, "chief_couplings": [{"pair": "Gd–Gd", "distance_Å": 4.2, "neighbours": 1, "spins": "opposed", "J_meV": -0.35}, {"pair": "Gd–Gd", "distance_Å": 4.42, "neighbours": 1, "spins": "parallel", "J_meV": 0.04}, {"pair": "Gd–Gd", "distance_Å": 4.49, "neighbours": 1, "spins": "parallel", "J_meV": 0.2}, {"pair": "Gd–Gd", "distance_Å": 6.46, "neighbours": 2, "spins": "opposed", "J_meV": 0.01}, {"pair": "Gd–Gd", "distance_Å": 6.85, "neighbours": 2, "spins": "opposed", "J_meV": 0.0}, {"pair": "Gd–Gd", "distance_Å": 8.25, "neighbours": 1, "spins": "opposed", "J_meV": 0.0}]}, "structure": {"cell": {"a": 6.461, "b": 6.852, "c": 8.365, "alpha": 90.01, "beta": 96.25, "gamma": 100.91}, "sites": [["Cs", "2i", 0.2433, 0.2786, 0.047], ["Gd", "2i", 0.1903, 0.7977, 0.4464], ["Cl", "2i", 0.0967, -0.0035, 0.7044], ["Cl", "2i", 0.1206, 0.512, 0.6825], ["Cl", "2i", 0.3062, 0.7791, 0.1504], ["Cl", "2i", 0.4124, 0.2048, 0.4322]], "relaxed_in": "r²SCAN+rVV10", "starting_structure": "a guess, made by putting other elements into another crystal's structure, and relaxing or resizing it with learned potentials"}, "ground_state": {"method": "r²SCAN+rVV10", "program": "dft", "energy_above_hull_meV_per_atom": 13, "magnetic_order": "antiferromagnetic", "kind_of_order_is_decided_in_this_method": false}, "notes_on_the_results": {"notes": ["They are fitted to E = −Σ J e·e over pairs of unit vectors, so a positive J favours parallel spins. There are 7 couplings, out to 8.3 Å, which take in those of longer bonds. Of the couplings, 1 is too small to tell from none, and taken as none. The fit misses the energies by 0.00 meV per spin, where those energies span 0.59 meV per spin.", "All of one atom's couplings add up to: Gd +0.58 meV. In such a sum each counts as positive where it favours this order. In the model, parallel spins lie 0.35 meV per spin above this order, with the structure held.", "In the model this order is stable against every small turn, so no spiral, canting or other order lies lower.", "The remaining notes are on the crystal's structure and ground state.", "Learned potentials relaxed some other structures of this formula and put them higher, and DFT didn't calculate them, so one may still be lower.", "The magnetic order is undecided, since the lowest states are too close to rank with confidence."]}, "run_times": {"this_property": ["r²SCAN+rVV10 single point, 18 runs (spin-polarised): from 9 s (12 atoms, 30 k-points) to 21 s (24 atoms, 18 k-points) on 16 vCPUs (Intel Xeon), summing to 4.9 min.", "UppASD, classical Heisenberg Monte Carlo temperature scan with the model's ground state and spin waves (4 spins and 16 couplings per cell, supercells of some thousands of spins): 37 s on 16 vCPUs (AMD EPYC).", "Together these used 88 vCPU-minutes."]}}